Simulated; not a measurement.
{"material": "Fm-3m Pt(100) on P-1 HfZrO₄(101) [baddeleyite (-101)]", "family": "metals on semiconductors and insulators", "design": {"substrate": "HfZrO4", "film": "Pt", "fit": 1}, "method": "One abrupt interface between two stoichiometric slabs in vacuum, at 0 K, with the film strained to the substrate. Indices are on the axes of each space group's standard setting. Each crystal was relaxed beforehand in r²SCAN+rVV10 in VASP. The learned potential PET-MAD ranked its faces and endings, and with D3 chose the arrangement, and but for magnetic metals and some other magnets set the film's thinning and inner displacements and each slab's far face, which DFT holds as they are. r²SCAN+rVV10 in our DFT code (PAW, 480 eV, dipole correction) relaxed up to 6 Å on each side of the interface, and the same atoms of each slab alone, for up to three pairs of endings. The values are those of the pair with the highest work of separation less the cost of its two cuts, which is the potential's less what the bare slabs gain in DFT. Band edges are those of the unstrained bulk crystals in HSE06, plus any spin–orbit shift from r²SCAN in VASP, lined up by the atoms' potentials in each slab's middle, and followed to the interface along any field there.", "check_against_measurements": {"summary": "The barriers were compared with published measurements on 249 pairs, whatever face was measured and with a pair's two barriers related by its measured gap, and were 0.45 eV off for electrons and 0.53 for holes (root mean square), with the largest misses on wide gaps. Their differences between two substrates under one metal beat predicting none, though for electrons only narrowly without the gaps of over 5 eV, but those between two metals on one substrate didn't: they were 0.44 eV off against 0.38, though 70% of those measured at 0.2 eV or more had the right sign. The works were compared with those of 62 pairs, mostly from liquid drops on ceramics or glass and then raised by 28% (the median by which the solid metals' calculated surface energies exceed their liquids' measured surface tensions), and were 0.76 J/m² too high on average, most of all on nitrides, SiC and diamond, and their differences were worse than predicting none (1.04 against 0.54 J/m²). The dipole is unchecked. Where two metals' barriers were calculated to differ by 0.65 eV or more, the measured difference was typically a third of that, so a ranking of metals is the calculation's, and may not hold in real contacts. The 25 electron barriers that were calculated at 0.6 eV or less, with 1.5 eV or more for holes, were 0.5 eV too low on average. About a fifth of the library was added after this comparison: most of its magnets, ordered alloys and semimetals, every crystal of over 24 atoms, and those with Pr, Nd or a noble gas. Eleven electron barriers with those metals, seven of them Cr's, were then 0.77 eV off, or 0.43 without Cr on BN, which was 2.2 eV too low. Three more were stopped unfinished.", "properties": {"electron barrier": {"bar": "missed, with an error in a change of substrate of 0.63 eV, against a bar of 0.40 and 1.31 for predicting no change", "least_change_taken_as_resolved": "0.65 eV"}, "hole barrier": {"bar": "missed, with an error in a change of substrate of 0.80 eV, against a bar of 0.40 and 1.71 for predicting no change", "least_change_taken_as_resolved": "0.8 eV"}}, "failed": {"a barrier's change between two metals on one substrate": "an error of 0.44 eV, against a bar of 0.40 and 0.38 for predicting no change", "work of separation": "an error in a change of 1.04 J/m², against a bar of 0.45 and 0.54 for predicting no change"}}, "known_limit": "Against measurements of liquid metals on crystals with a gap, this method's works of separation did worse than predicting no change. They are those of ideal, clean faces, and can be many times the measured ones, above all on diamond, SiC and nitrides.", "warnings": ["Under this face, HfZrO₄'s ordered cell has planes with unlike shares of Hf and Zr, where a random alloy's are alike. So its bare levels and the values belong to this ordering and ending, and needn't be the alloy's.", "HfZrO₄ is a small ordered cell, which stands for a crystal whose mixed atoms are usually disordered. Its gap and band edges may differ from a random one's by a few tenths of an eV.", "Nothing tests how far the two crystals would react in time, or whether this interface could be grown. Other faces, endings or oxygen contents can give very different values."], "caution": "Some of these results are doubtful; see the notes after them.", "substrate": {"formula": "HfZrO4", "space_group": "P-1", "lattice_lengths_A": [5.118, 5.194, 5.295], "face": "(101)", "cells_in_the_ending": 1, "outer_planes_before_relaxing": "O, HfO at 0.7 Å, HfO at 1.1 Å, O₂ at 1.9 Å (the cut goes through a plane of O₂, and leaves it partly filled, with O)", "on_the_relaxed_bare_face": "each element's outermost atom lies at a depth of 0.0 Å for O, 1.0 Å for Hf and 2.6 Å for Zr", "hse06_gap_eV": 5.37, "r2scan_rvv10_gap_without_spin_orbit_coupling_eV": 4.29, "spin_orbit_coupling_included": true, "bare_ionisation_energy_eV": 7.59, "bare_electron_affinity_eV": 2.23}, "film": {"formula": "Pt", "space_group": "Fm-3m", "lattice_lengths_A": [3.935, 3.935, 3.935], "face": "(100)", "cells_in_the_ending": 1, "outer_planes_before_relaxing": "Pt, Pt at 2.0 Å", "note": "The lattice lengths are the unstrained crystal's, and the bare levels the strained film's.", "bare_work_function_eV": 5.81}, "fit": "9 cells of Pt(100) on 2 of HfZrO₄(101), with [01-2] along [11-1], in 70.0 Å² and 174 atoms; the film is strained by +4.7% and −4.0% in the plane and +0.3% along its normal", "values": {"electron_barrier_eV": 2.71, "hole_barrier_eV": 2.66, "work_of_separation_J_per_m2": 1.63, "shortest_distance_across_A": 1.97, "interface_dipole_eV": 0.87}, "standard_errors": {"work_of_separation_J_per_m2": 0.04, "electron_barrier_eV": 0.03, "hole_barrier_eV": 0.03, "interface_dipole_eV": 0.03}, "definitions": {"electron_barrier_eV": "The substrate's conduction edge less the Fermi level.", "hole_barrier_eV": "The Fermi level less the substrate's valence edge.", "work_of_separation_J_per_m2": "The energy to part the interface into two relaxed slabs, with the film still strained.", "shortest_distance_across_A": "The shortest distance between an atom of the substrate and one of the film.", "interface_dipole_eV": "How far joining raises the film's levels against the substrate's, from where a common vacuum level puts them.", "standard_errors": "Rough allowances for tied endings, a field in a slab, charge in r²SCAN's bands or a semimetal's gap on the k-mesh. They aren't statistical, and leave out the method's own error."}, "search": ["the learned potential PET-MAD, with D3's dispersion, relaxed 32 placings of 2 pairs of endings, and has a work of separation of 1.51 J/m² for this one", "HfZrO₄ ends, before relaxing and in one cell of its face, in O, HfO at 0.7 Å, HfO at 1.1 Å, O₂ at 1.9 Å (the cut goes through a plane of O₂, and leaves it partly filled, with O)", "HfZrO₄'s indices are on its ordered cell's axes, and its (101) is the (-101) face of its parent baddeleyite"], "other_endings": ["in the same DFT with HfZrO₄ ending in O, ZrO at 0.7 Å, ZrO at 1.1 Å, O₂ at 1.9 Å (the cut goes through a plane of O₂, and leaves it partly filled, with O), which ranks 0.08 J/m² behind: electron barrier 2.77 eV, hole barrier 2.60 eV, dipole +0.94 eV and work of separation 1.55 J/m², with a bare ionisation energy of 7.47 eV for HfZrO₄ and Pt–O nearest across (its joined cell's furthest atom, of Pt, moved 0.49 Å)", "another pair of endings ties with the first, in this ranking or in the potential's alone, so its values could have come first"], "bonding": "shortest distance across 1.97 Å (Pt–O, the film's atom first); contacts within 1.17 times their covalent radii and 0.7 Å of both atoms' shortest: Pt–O 5.7 per nm² at 1.97–2.16 Å, Pt–Hf 5.7 per nm² at 2.71–3.24 Å", "structure": {"cell_A": [[-5.193, 6.738, 0.0], [-5.195, -6.738, 0.0], [0.0, 0.0, 44.8]], "symbols": "O Zr O O Zr O O Hf O O Hf O O Zr O O Zr O O Hf O O Hf O O Zr O O Zr O O Hf O O Hf O O Zr O O Zr O O Hf O O Hf O O Zr O O Zr O O Hf O O Hf O O Zr O O Zr O O Hf O O Hf O O Zr O O Zr O O Hf O O Hf O O Zr O O Zr O O Hf O O Hf O O Zr O O Zr O O Hf O O Hf O O Zr O O Zr O O Hf O O Hf O Pt Pt Pt Pt Pt Pt Pt Pt Pt Pt Pt Pt Pt Pt Pt Pt Pt Pt Pt Pt Pt Pt Pt Pt Pt Pt Pt Pt Pt Pt Pt Pt Pt Pt Pt Pt Pt Pt Pt Pt Pt Pt Pt Pt Pt Pt Pt Pt Pt Pt Pt Pt Pt Pt", "substrate_atoms": 120, "positions_from_the_learned_potential_A": [[-5.54, -5.88, 6.77], [-5.31, -0.94, 7.71], [-6.37, -2.9, 7.69], [-3.9, 4.19, 7.91], [-5.04, 2.32, 8.09], [-4.18, 0.34, 8.76], [-6.83, -0.72, 8.95], [-7.58, -2.7, 9.39], [-6.47, -4.7, 9.6], [-3.78, 2.52, 9.93], [-2.75, 0.57, 10.14], [-8.6, -1.39, 10.67], [-6.03, -2.52, 10.86], [-5.36, -4.42, 11.52], [-1.21, 0.32, 11.67], [-3.87, 0.79, 11.92], [-4.93, 5.52, 12.03], [-4.28, 3.59, 12.7], [-6.88, -4.25, 12.89], [-2.34, 0.53, 13.5], [-6.5, -1.45, 13.65], [-8.99, -0.96, 13.91], [-7.96, -2.95, 14.05], [-3.41, 1.84, 14.66], [-0.83, 0.73, 14.86], [-5.37, -1.22, 15.5], [-6.43, -3.2, 15.64], [-3.88, 4.02, 15.88], [-4.94, 2.03, 16.02], [-4.29, 0.09, 16.67], [-6.9, -1.02, 16.86], [-7.55, -2.97, 17.47], [-6.51, -4.96, 17.62], [-3.81, 2.27, 17.87], [-2.78, 0.28, 18.02], [-8.62, -1.67, 18.63], [-6.03, -2.78, 18.82], [-5.39, -4.72, 19.47], [-1.25, 0.03, 19.61], [-3.9, 0.51, 19.85], [-4.95, 5.27, 19.99], [-4.3, 3.32, 20.64], [-1.72, 2.21, 20.83], [-2.37, 0.27, 21.45], [-6.52, -1.72, 21.59], [-9.02, -1.24, 21.84], [-2.79, 3.51, 21.98], [-3.48, 1.58, 22.57], [-0.91, 0.44, 22.87], [-5.39, -1.48, 23.45], [-6.44, -3.42, 23.57], [-3.85, 3.77, 23.84], [-4.96, 1.76, 24.02], [-9.39, -0.14, 24.48], [-6.69, -1.35, 25.04], [-7.6, -3.31, 25.4], [-1.35, 1.57, 25.46], [-3.83, 1.99, 25.74], [-2.73, 0.1, 25.88], [-8.78, -1.87, 26.34], [-5.54, 0.86, 6.77], [-5.31, 5.8, 7.71], [-6.37, 3.84, 7.69], [-3.9, -2.55, 7.91], [-5.04, -4.41, 8.09], [-9.37, 0.34, 8.76], [-1.63, -0.72, 8.95], [-2.38, -2.7, 9.39], [-6.47, 2.04, 9.6], [-3.79, -4.22, 9.93], [-7.94, 0.57, 10.14], [-3.41, -1.39, 10.67], [-6.02, 4.21, 10.86], [-5.36, 2.32, 11.52], [-6.4, 0.32, 11.67], [-9.06, 0.79, 11.92], [-4.93, -1.22, 12.03], [-4.28, -3.14, 12.7], [-6.88, 2.49, 12.89], [-7.53, 0.53, 13.5], [-1.31, -1.45, 13.65], [-3.8, -0.96, 13.91], [-2.76, -2.95, 14.05], [-8.61, 1.84, 14.66], [-6.02, 0.73, 14.86], [-5.37, 5.52, 15.5], [-6.43, 3.54, 15.64], [-3.88, -2.72, 15.88], [-4.94, -4.7, 16.02], [-9.48, 0.09, 16.67], [-1.7, -1.02, 16.86], [-2.35, -2.97, 17.47], [-6.51, 1.78, 17.62], [-3.81, -4.47, 17.87], [-7.97, 0.28, 18.02], [-3.43, -1.67, 18.63], [-6.03, 3.96, 18.82], [-5.39, 2.02, 19.47], [-6.44, 0.03, 19.61], [-9.09, 0.51, 19.85], [-4.95, -1.47, 19.99], [-4.3, -3.42, 20.64], [-6.91, 2.21, 20.83], [-7.57, 0.27, 21.45], [-1.32, -1.71, 21.6], [-3.83, -1.25, 21.85], [-2.79, -3.23, 21.99], [-8.67, 1.6, 22.58], [-6.1, 0.42, 22.87], [-5.39, 5.26, 23.44], [-6.42, 3.32, 23.57], [-3.86, -3.0, 23.92], [-4.99, -4.97, 24.04], [-4.18, -0.2, 24.54], [-1.54, -1.36, 25.02], [-7.58, 3.42, 25.4], [-6.61, 1.58, 25.42], [-3.87, -4.74, 25.9], [-7.96, 0.04, 25.87], [-3.36, -1.83, 26.72], [-6.93, 2.25, 38.03], [-6.64, 0.38, 36.11], [-6.92, 2.26, 34.15], [-6.69, 0.38, 32.17], [-7.06, 2.3, 30.2], [-6.84, 0.4, 28.33], [-4.04, -2.99, 38.03], [-3.75, -4.86, 36.11], [-4.04, -2.99, 34.15], [-3.79, -4.85, 32.16], [-4.19, -3.06, 30.14], [-4.09, -5.02, 28.01], [-6.35, -1.49, 38.03], [-6.06, -3.36, 36.11], [-6.35, -1.49, 34.15], [-6.11, -3.38, 32.17], [-6.46, -1.53, 30.17], [-6.32, -3.43, 28.16], [-5.2, 4.5, 38.03], [-4.9, 2.63, 36.11], [-5.19, 4.5, 34.15], [-4.94, 2.62, 32.2], [-5.33, 4.48, 30.23], [-5.09, 2.56, 28.31], [-2.31, -0.74, 38.03], [-2.02, -2.61, 36.11], [-2.31, -0.74, 34.15], [-2.07, -2.62, 32.2], [-2.47, -0.83, 30.24], [-2.15, -2.76, 28.16], [-4.62, 0.75, 38.03], [-4.33, -1.11, 36.11], [-4.61, 0.76, 34.15], [-4.39, -1.14, 32.17], [-4.76, 0.71, 30.24], [-4.7, -1.18, 28.17], [-8.66, 0.01, 38.03], [-8.37, -1.86, 36.11], [-8.65, 0.01, 34.15], [-8.4, -1.83, 32.19], [-8.8, 0.04, 30.19], [-8.59, -1.93, 28.31], [-5.77, -5.23, 38.03], [-0.29, -0.37, 36.11], [-5.77, -5.23, 34.15], [-0.33, -0.36, 32.17], [-5.89, -5.25, 30.17], [-0.56, -0.45, 28.26], [-2.89, 3.0, 38.03], [-2.6, 1.13, 36.11], [-2.88, 3.0, 34.15], [-2.63, 1.12, 32.19], [-3.0, 3.02, 30.27], [-2.8, 1.06, 28.41]], "relaxed_positions_A": [[-5.54, -5.88, 6.77], [-5.31, -0.94, 7.71], [-6.37, -2.9, 7.69], [-3.9, 4.19, 7.91], [-5.04, 2.32, 8.09], [-4.18, 0.34, 8.76], [-6.83, -0.72, 8.95], [-7.58, -2.7, 9.39], [-6.47, -4.7, 9.6], [-3.78, 2.52, 9.93], [-2.75, 0.57, 10.14], [-8.6, -1.39, 10.67], [-6.03, -2.52, 10.86], [-5.36, -4.42, 11.52], [-1.21, 0.32, 11.67], [-3.87, 0.79, 11.92], [-4.93, 5.52, 12.03], [-4.28, 3.59, 12.7], [-6.88, -4.25, 12.89], [-2.34, 0.53, 13.5], [-6.5, -1.45, 13.65], [-8.99, -0.96, 13.91], [-7.96, -2.95, 14.05], [-3.41, 1.84, 14.66], [-0.83, 0.73, 14.86], [-5.37, -1.22, 15.5], [-6.43, -3.2, 15.64], [-3.88, 4.02, 15.88], [-4.94, 2.03, 16.02], [-4.29, 0.09, 16.67], [-6.9, -1.02, 16.86], [-7.55, -2.97, 17.47], [-6.51, -4.96, 17.62], [-3.81, 2.27, 17.87], [-2.78, 0.28, 18.02], [-8.62, -1.67, 18.63], [-6.03, -2.78, 18.82], [-5.39, -4.72, 19.47], [-1.25, 0.03, 19.61], [-3.9, 0.51, 19.85], [-4.95, 5.27, 19.99], [-4.3, 3.32, 20.64], [-1.72, 2.21, 20.83], [-2.37, 0.27, 21.45], [-6.52, -1.71, 21.59], [-9.02, -1.23, 21.84], [-2.79, 3.52, 21.98], [-3.46, 1.58, 22.58], [-0.9, 0.45, 22.86], [-5.38, -1.48, 23.44], [-6.43, -3.42, 23.57], [-3.86, 3.77, 23.83], [-4.96, 1.77, 24.02], [-9.39, -0.14, 24.49], [-6.7, -1.33, 25.0], [-7.6, -3.3, 25.39], [-1.35, 1.56, 25.44], [-3.82, 2.0, 25.74], [-2.73, 0.12, 25.9], [-8.74, -1.86, 26.34], [-5.54, 0.86, 6.77], [-5.31, 5.8, 7.71], [-6.37, 3.84, 7.69], [-3.9, -2.55, 7.91], [-5.04, -4.41, 8.09], [-9.37, 0.34, 8.76], [-1.63, -0.72, 8.95], [-2.38, -2.7, 9.39], [-6.47, 2.04, 9.6], [-3.79, -4.22, 9.93], [-7.94, 0.57, 10.14], [-3.41, -1.39, 10.67], [-6.02, 4.21, 10.86], [-5.36, 2.32, 11.52], [-6.4, 0.32, 11.67], [-9.06, 0.79, 11.92], [-4.93, -1.22, 12.03], [-4.28, -3.14, 12.7], [-6.88, 2.49, 12.89], [-7.53, 0.53, 13.5], [-1.31, -1.45, 13.65], [-3.8, -0.96, 13.91], [-2.76, -2.95, 14.05], [-8.61, 1.84, 14.66], [-6.02, 0.73, 14.86], [-5.37, 5.52, 15.5], [-6.43, 3.54, 15.64], [-3.88, -2.72, 15.88], [-4.94, -4.7, 16.02], [-9.48, 0.09, 16.67], [-1.7, -1.02, 16.86], [-2.35, -2.97, 17.47], [-6.51, 1.78, 17.62], [-3.81, -4.47, 17.87], [-7.97, 0.28, 18.02], [-3.43, -1.67, 18.63], [-6.03, 3.96, 18.82], [-5.39, 2.02, 19.47], [-6.44, 0.03, 19.61], [-9.09, 0.51, 19.85], [-4.95, -1.47, 19.99], [-4.3, -3.42, 20.64], [-6.91, 2.21, 20.83], [-7.57, 0.27, 21.46], [-1.32, -1.71, 21.6], [-3.82, -1.25, 21.85], [-2.78, -3.23, 21.98], [-8.65, 1.6, 22.59], [-6.08, 0.43, 22.86], [-5.38, 5.26, 23.44], [-6.42, 3.33, 23.56], [-3.86, -3.0, 23.91], [-4.99, -4.97, 24.04], [-4.18, -0.21, 24.55], [-1.55, -1.36, 25.02], [-7.58, 3.44, 25.37], [-6.6, 1.6, 25.4], [-3.86, -4.73, 25.91], [-7.94, 0.06, 25.86], [-3.36, -1.83, 26.72], [-6.93, 2.23, 38.02], [-6.63, 0.36, 36.1], [-6.92, 2.23, 34.13], [-6.73, 0.36, 32.17], [-7.12, 2.26, 30.2], [-6.91, 0.34, 28.35], [-4.04, -3.01, 38.02], [-3.75, -4.88, 36.1], [-4.04, -3.01, 34.13], [-3.82, -4.87, 32.17], [-4.21, -3.08, 30.11], [-4.18, -5.05, 28.02], [-6.35, -1.52, 38.02], [-6.06, -3.39, 36.1], [-6.34, -1.51, 34.13], [-6.11, -3.39, 32.18], [-6.48, -1.57, 30.2], [-6.39, -3.45, 28.16], [-5.19, 4.47, 38.02], [-4.9, 2.6, 36.1], [-5.19, 4.48, 34.13], [-4.95, 2.58, 32.2], [-5.37, 4.43, 30.26], [-5.12, 2.51, 28.3], [-2.31, -0.77, 38.02], [-2.02, -2.64, 36.1], [-2.3, -0.76, 34.13], [-2.08, -2.65, 32.2], [-2.54, -0.88, 30.24], [-2.15, -2.77, 28.16], [-4.62, 0.73, 38.02], [-4.33, -1.14, 36.1], [-4.61, 0.73, 34.13], [-4.41, -1.17, 32.18], [-4.82, 0.68, 30.26], [-4.77, -1.19, 28.13], [-8.66, -0.02, 38.02], [-8.37, -1.89, 36.1], [-8.65, -0.02, 34.13], [-8.41, -1.86, 32.2], [-8.84, -0.01, 30.2], [-8.7, -1.98, 28.31], [-5.77, -5.26, 38.02], [-0.29, -0.39, 36.1], [-5.77, -5.26, 34.13], [-0.34, -0.4, 32.17], [-5.91, -5.26, 30.2], [-0.64, -0.47, 28.31], [-2.89, 2.98, 38.02], [-2.59, 1.11, 36.1], [-2.88, 2.98, 34.13], [-2.64, 1.08, 32.18], [-3.04, 3.0, 30.29], [-2.85, 1.05, 28.44]], "largest_force_eV_per_A": 0.045}, "notes_on_the_results": {"warnings": ["HfZrO₄'s bare levels, and so the dipole, are those of its partly filled plane, and may be far from a real surface's. So may the line-up, where the crystals hardly bond."]}, "run_times": ["structure search with the learned potential PET-MAD and D3 (174 atoms): 391 s on 16 vCPUs (AMD EPYC).", "r²SCAN+rVV10 potentials and edges of a bulk crystal in our DFT code (12 atoms): 6 s on 16 vCPUs (AMD EPYC).", "HSE06 band edges of a bulk crystal in our DFT code (12 atoms): 9 s on 16 vCPUs (AMD EPYC).", "r²SCAN+rVV10 relaxation of a slab in our DFT code, 5 runs (54 to 174 atoms): 49 to 360 s each on 16 vCPUs (AMD EPYC).", "r²SCAN+rVV10 single point of a slab in our DFT code, 5 runs (54 to 174 atoms): 69 to 632 s each on 16 vCPUs (AMD EPYC, Intel Xeon)."]}